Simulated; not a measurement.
{"material": "P-6m2 MoP(10-11) on Pm-3m Mg₃NF₃(100)", "family": "metals on semiconductors and insulators", "design": {"substrate": "Mg3NF3", "film": "MoP", "fit": 1}, "method": "One abrupt interface between two stoichiometric slabs in vacuum, at 0 K, with the film strained to the substrate. Indices are on the axes of each space group's standard setting. Each crystal was relaxed beforehand in r²SCAN+rVV10 in VASP. The learned potential PET-MAD ranked its faces and endings, and with D3 chose the arrangement, and but for magnetic metals and some other magnets set the film's thinning and inner displacements and each slab's far face, which DFT holds as they are. r²SCAN+rVV10 in our DFT code (PAW, 480 eV, dipole correction) relaxed up to 6 Å on each side of the interface, and the same atoms of each slab alone, for up to three pairs of endings. The values are those of the pair with the highest work of separation less the cost of its two cuts, which is the potential's less what the bare slabs gain in DFT. Band edges are those of the unstrained bulk crystals in HSE06, plus any spin–orbit shift from r²SCAN in VASP, lined up by the atoms' potentials in each slab's middle, and followed to the interface along any field there.", "check_against_measurements": {"summary": "The barriers were compared with published measurements on 249 pairs, whatever face was measured and with a pair's two barriers related by its measured gap, and were 0.45 eV off for electrons and 0.53 for holes (root mean square), with the largest misses on wide gaps. Their differences between two substrates under one metal beat predicting none, though for electrons only narrowly without the gaps of over 5 eV, but those between two metals on one substrate didn't: they were 0.44 eV off against 0.38, though 70% of those measured at 0.2 eV or more had the right sign. The works were compared with those of 62 pairs, mostly from liquid drops on ceramics or glass and then raised by 28% (the median by which the solid metals' calculated surface energies exceed their liquids' measured surface tensions), and were 0.76 J/m² too high on average, most of all on nitrides, SiC and diamond, and their differences were worse than predicting none (1.04 against 0.54 J/m²). The dipole is unchecked. Where two metals' barriers were calculated to differ by 0.65 eV or more, the measured difference was typically a third of that, so a ranking of metals is the calculation's, and may not hold in real contacts. The 25 electron barriers that were calculated at 0.6 eV or less, with 1.5 eV or more for holes, were 0.5 eV too low on average. About a fifth of the library was added after this comparison: most of its magnets, ordered alloys and semimetals, every crystal of over 24 atoms, and those with Pr, Nd or a noble gas. Eleven electron barriers with those metals, seven of them Cr's, were then 0.77 eV off, or 0.43 without Cr on BN, which was 2.2 eV too low. Three more were stopped unfinished.", "properties": {"electron barrier": {"bar": "missed, with an error in a change of substrate of 0.63 eV, against a bar of 0.40 and 1.31 for predicting no change", "least_change_taken_as_resolved": "0.65 eV"}, "hole barrier": {"bar": "missed, with an error in a change of substrate of 0.80 eV, against a bar of 0.40 and 1.71 for predicting no change", "least_change_taken_as_resolved": "0.8 eV"}}, "failed": {"a barrier's change between two metals on one substrate": "an error of 0.44 eV, against a bar of 0.40 and 0.38 for predicting no change", "work of separation": "an error in a change of 1.04 J/m², against a bar of 0.45 and 0.54 for predicting no change"}}, "known_limit": "Against measurements of liquid metals on crystals with a gap, this method's works of separation did worse than predicting no change. They are those of ideal, clean faces, and can be many times the measured ones, above all on diamond, SiC and nitrides.", "warnings": ["Nothing tests how far the two crystals would react in time, or whether this interface could be grown. Other faces, endings or oxygen contents can give very different values."], "substrate": {"formula": "Mg3NF3", "space_group": "Pm-3m", "lattice_lengths_A": [4.181, 4.181, 4.181], "face": "(100)", "cells_in_the_ending": 1, "outer_planes_before_relaxing": "Mg₂NF, MgF₂ at 2.1 Å", "on_the_relaxed_bare_face": "each element's outermost atom lies at a depth of 0.0 Å for F, 0.2 Å for Mg and 0.2 Å for N", "hse06_gap_eV": 5.48, "r2scan_rvv10_gap_without_spin_orbit_coupling_eV": 4.52, "spin_orbit_coupling_included": false, "bare_ionisation_energy_eV": 6.04, "bare_electron_affinity_eV": 0.56}, "film": {"formula": "MoP", "space_group": "P-6m2", "lattice_lengths_A": [3.229, 3.229, 3.18], "face": "(10-11)", "cells_in_the_ending": 1, "outer_planes_before_relaxing": "Mo, P at 0.4 Å, Mo at 2.1 Å, P at 2.5 Å", "on_the_relaxed_bare_face": "each element's outermost atom lies at a depth of 0.0 Å for Mo and 0.1 Å for P", "note": "The lattice lengths are the unstrained crystal's, and the bare levels the strained film's.", "bare_work_function_eV": 4.22}, "fit": "5 cells of MoP(10-11) on 4 of Mg₃NF₃(100), with [10-1-2] along [010], in 69.9 Å² and 200 atoms; the film is strained by +3.6% and −1.3% in the plane and −0.4% along its normal", "values": {"electron_barrier_eV": 2.34, "hole_barrier_eV": 3.14, "work_of_separation_J_per_m2": 1.46, "shortest_distance_across_A": 2.27, "interface_dipole_eV": 1.32}, "standard_errors": {}, "definitions": {"electron_barrier_eV": "The substrate's conduction edge less the Fermi level.", "hole_barrier_eV": "The Fermi level less the substrate's valence edge.", "work_of_separation_J_per_m2": "The energy to part the interface into two relaxed slabs, with the film still strained.", "shortest_distance_across_A": "The shortest distance between an atom of the substrate and one of the film.", "interface_dipole_eV": "How far joining raises the film's levels against the substrate's, from where a common vacuum level puts them."}, "search": ["the learned potential PET-MAD, with D3's dispersion, relaxed 32 placings of 2 pairs of endings, and has a work of separation of 1.75 J/m² for this one", "Mg₃NF₃ ends, before relaxing and in one cell of its face, in Mg₂NF, MgF₂ at 2.1 Å", "MoP ends, before relaxing and in one cell of its face, in Mo, P at 0.4 Å, Mo at 2.1 Å, P at 2.5 Å"], "other_endings": ["in the same DFT with Mg₃NF₃ ending in MgF₂, Mg₂NF at 2.1 Å, which ranks 0.69 J/m² behind: electron barrier 3.28 eV, hole barrier 2.20 eV, dipole +1.11 eV and work of separation 0.77 J/m², with a bare ionisation energy of 5.31 eV for Mg₃NF₃ and Mo–F nearest across (its joined cell's furthest atom, of F, moved 0.27 Å)"], "bonding": "shortest distance across 2.27 Å (Mo–N, the film's atom first); contacts within 1.17 times their covalent radii and 0.7 Å of both atoms' shortest: Mo–N 4.3 per nm² at 2.27–2.43 Å, P–Mg 4.3 per nm² at 2.67–2.80 Å, Mo–Mg 7.1 per nm² at 2.77–2.97 Å", "structure": {"cell_A": [[-8.362, 0.0, 0.0], [-4.181, -8.362, 0.0], [0.0, 0.0, 46.08]], "symbols": "Mg F F Mg Mg N F Mg F F Mg Mg N F Mg F F Mg Mg N F Mg F F Mg Mg N F Mg F F Mg Mg N F Mg F F Mg Mg N F Mg F F Mg Mg N F Mg F F Mg Mg N F Mg F F Mg Mg N F Mg F F Mg Mg N F Mg F F Mg Mg N F Mg F F Mg Mg N F Mg F F Mg Mg N F Mg F F Mg Mg N F Mg F F Mg Mg N F Mg F F Mg Mg N F Mg F F Mg Mg N F Mg F F Mg Mg N F Mg F F Mg Mg N F Mg F F Mg Mg N F P Mo P Mo P Mo P Mo P Mo P Mo P Mo P Mo P Mo P Mo P Mo P Mo P Mo P Mo P Mo P Mo P Mo P Mo P Mo P Mo P Mo P Mo P Mo P Mo P Mo P Mo P Mo P Mo P Mo P Mo", "substrate_atoms": 140, "positions_from_the_learned_potential_A": [[-6.28, -2.09, 7.11], [-6.28, -4.18, 7.04], [-8.37, -2.09, 7.04], [-8.37, -2.09, 9.13], [-6.28, -4.18, 9.13], [-6.28, -2.09, 9.16], [-8.37, -4.18, 9.17], [-6.27, -2.09, 11.25], [-6.28, -4.18, 11.25], [-8.36, -2.09, 11.25], [-8.36, -2.09, 13.35], [-6.27, -4.18, 13.35], [-6.27, -2.09, 13.35], [-8.36, -4.18, 13.35], [-6.27, -2.09, 15.44], [-6.27, -4.18, 15.44], [-8.36, -2.09, 15.44], [-8.36, -2.09, 17.53], [-6.27, -4.18, 17.53], [-6.27, -2.09, 17.53], [-8.36, -4.18, 17.53], [-6.27, -2.09, 19.62], [-6.27, -4.18, 19.62], [-8.36, -2.09, 19.62], [-8.36, -2.09, 21.72], [-6.27, -4.18, 21.71], [-6.27, -2.09, 21.72], [-8.36, -4.18, 21.73], [-6.25, -2.09, 23.81], [-6.28, -4.18, 23.82], [-8.34, -2.09, 23.85], [-8.33, -2.09, 25.98], [-6.25, -4.26, 25.82], [-6.25, -2.09, 26.1], [-8.33, -4.14, 25.63], [-2.09, -2.09, 7.11], [-2.1, -4.18, 7.04], [-4.19, -2.09, 7.04], [-4.18, -2.09, 9.13], [-2.1, -4.18, 9.13], [-2.09, -2.09, 9.16], [-4.18, -4.18, 9.17], [-2.09, -2.09, 11.25], [-2.09, -4.18, 11.25], [-4.18, -2.09, 11.25], [-4.18, -2.09, 13.35], [-2.09, -4.18, 13.35], [-2.09, -2.09, 13.35], [-4.18, -4.18, 13.35], [-2.09, -2.09, 15.44], [-2.09, -4.18, 15.44], [-4.18, -2.09, 15.44], [-4.18, -2.09, 17.53], [-2.09, -4.18, 17.53], [-2.09, -2.09, 17.53], [-4.18, -4.18, 17.53], [-2.09, -2.09, 19.62], [-2.09, -4.18, 19.62], [-4.18, -2.09, 19.62], [-4.18, -2.09, 21.72], [-2.09, -4.18, 21.69], [-2.09, -2.09, 21.71], [-4.18, -4.18, 21.73], [-2.11, -2.09, 23.79], [-2.08, -4.15, 23.79], [-4.2, -2.09, 23.84], [-4.21, -2.09, 26.06], [-2.1, -4.14, 25.84], [-2.1, -2.09, 25.94], [-4.2, -4.2, 25.53], [-6.28, -6.28, 7.11], [-2.1, -0.0, 7.04], [-8.37, -6.27, 7.04], [-8.37, -6.28, 9.13], [-2.1, -0.0, 9.13], [-6.28, -6.27, 9.16], [-4.18, -0.0, 9.17], [-6.27, -6.27, 11.25], [-2.09, -0.0, 11.25], [-8.36, -6.27, 11.25], [-8.36, -6.27, 13.35], [-2.09, 0.0, 13.35], [-6.27, -6.27, 13.35], [-4.18, 0.0, 13.35], [-6.27, -6.27, 15.44], [-2.09, 0.0, 15.44], [-8.36, -6.27, 15.44], [-8.36, -6.27, 17.53], [-2.09, 0.0, 17.53], [-6.27, -6.27, 17.53], [-4.18, 0.0, 17.53], [-6.27, -6.27, 19.62], [-2.09, 0.0, 19.62], [-8.36, -6.27, 19.62], [-8.36, -6.27, 21.72], [-2.09, -0.0, 21.69], [-6.27, -6.28, 21.72], [-8.36, -8.36, 21.73], [-6.27, -6.32, 23.8], [-2.08, -0.03, 23.79], [-8.36, -6.25, 23.82], [-8.36, -6.26, 25.98], [-2.1, -0.04, 25.84], [-6.26, -6.35, 25.94], [-8.38, -8.34, 25.54], [-10.46, -6.28, 7.11], [-6.28, -0.0, 7.04], [-4.19, -6.27, 7.04], [-4.18, -6.28, 9.13], [-6.28, -0.0, 9.13], [-10.46, -6.27, 9.16], [-0.0, -0.0, 9.17], [-10.45, -6.27, 11.25], [-6.28, -0.0, 11.25], [-4.18, -6.27, 11.25], [-4.18, -6.27, 13.35], [-6.27, 0.0, 13.35], [-10.45, -6.27, 13.35], [0.0, 0.0, 13.35], [-10.45, -6.27, 15.44], [-6.27, 0.0, 15.44], [-4.18, -6.27, 15.44], [-4.18, -6.27, 17.53], [-6.27, 0.0, 17.53], [-10.45, -6.27, 17.53], [0.0, 0.0, 17.53], [-10.45, -6.27, 19.62], [-6.27, 0.0, 19.62], [-4.18, -6.27, 19.62], [-4.18, -6.27, 21.72], [-10.45, -8.36, 21.71], [-10.45, -6.27, 21.72], [-8.36, -0.0, 21.73], [-10.45, -6.22, 23.8], [-6.28, -0.0, 23.82], [-4.18, -6.29, 23.82], [-4.18, -6.28, 25.98], [-10.43, -8.28, 25.82], [-10.44, -6.19, 25.94], [-8.33, -0.03, 25.63], [-3.31, -5.44, 39.04], [-5.73, -5.44, 38.53], [-5.12, -7.11, 36.93], [-3.32, -5.44, 36.55], [-11.09, -7.11, 34.84], [-5.13, -7.11, 34.47], [-4.53, -5.44, 32.73], [-11.12, -7.11, 32.4], [-6.35, -7.09, 30.66], [-4.56, -5.44, 30.28], [-3.88, -7.22, 28.5], [-6.29, -0.66, 28.43], [-7.49, -3.77, 39.04], [-9.91, -3.76, 38.53], [-9.3, -5.44, 36.93], [-7.5, -3.77, 36.55], [-6.91, -5.44, 34.84], [-9.31, -5.44, 34.47], [-8.72, -3.77, 32.76], [-6.94, -5.44, 32.4], [-10.53, -5.46, 30.66], [-8.77, -3.78, 30.32], [-8.07, -5.33, 28.5], [-6.31, -6.96, 28.25], [-3.31, -2.09, 39.04], [-5.73, -2.09, 38.53], [-5.12, -3.76, 36.93], [-3.32, -2.09, 36.55], [-2.72, -3.77, 34.84], [-5.13, -3.77, 34.47], [-4.52, -2.09, 32.74], [-2.76, -3.78, 32.39], [-6.32, -3.75, 30.73], [-4.52, -2.1, 30.31], [-3.87, -3.83, 28.43], [-10.49, -5.59, 28.24], [-7.49, -0.42, 39.04], [-1.55, -0.42, 38.53], [-9.3, -2.09, 36.93], [-7.5, -0.42, 36.55], [-6.91, -2.09, 34.84], [-9.31, -2.09, 34.47], [-0.36, -0.42, 32.76], [-6.94, -2.09, 32.42], [-2.16, -2.09, 30.66], [-0.41, -0.4, 30.32], [-8.21, -2.09, 28.63], [-6.29, -3.53, 28.43], [-7.49, -7.11, 39.04], [-9.91, -7.11, 38.53], [-5.12, -0.42, 36.93], [-7.5, -7.11, 36.55], [-2.72, -0.42, 34.84], [-5.13, -0.42, 34.47], [-8.72, -7.11, 32.73], [-2.76, -0.41, 32.39], [-6.32, -0.44, 30.73], [-8.74, -7.11, 30.28], [-3.87, -0.36, 28.44], [-2.17, -2.09, 28.17]], "relaxed_positions_A": [[-6.28, -2.09, 7.11], [-6.28, -4.18, 7.04], [-8.37, -2.09, 7.04], [-8.37, -2.09, 9.13], [-6.28, -4.18, 9.13], [-6.28, -2.09, 9.16], [-8.37, -4.18, 9.17], [-6.27, -2.09, 11.25], [-6.28, -4.18, 11.25], [-8.36, -2.09, 11.25], [-8.36, -2.09, 13.35], [-6.27, -4.18, 13.35], [-6.27, -2.09, 13.35], [-8.36, -4.18, 13.35], [-6.27, -2.09, 15.44], [-6.27, -4.18, 15.44], [-8.36, -2.09, 15.44], [-8.36, -2.09, 17.53], [-6.27, -4.18, 17.53], [-6.27, -2.09, 17.53], [-8.36, -4.18, 17.53], [-6.27, -2.09, 19.62], [-6.27, -4.18, 19.62], [-8.36, -2.09, 19.62], [-8.36, -2.09, 21.73], [-6.27, -4.18, 21.72], [-6.27, -2.09, 21.73], [-8.36, -4.18, 21.71], [-6.26, -2.09, 23.83], [-6.28, -4.19, 23.82], [-8.35, -2.09, 23.84], [-8.33, -2.09, 26.0], [-6.25, -4.25, 25.85], [-6.26, -2.09, 26.04], [-8.34, -4.16, 25.66], [-2.09, -2.09, 7.11], [-2.1, -4.18, 7.04], [-4.19, -2.09, 7.04], [-4.18, -2.09, 9.13], [-2.1, -4.18, 9.13], [-2.09, -2.09, 9.16], [-4.18, -4.18, 9.17], [-2.09, -2.09, 11.25], [-2.09, -4.18, 11.25], [-4.18, -2.09, 11.25], [-4.18, -2.09, 13.35], [-2.09, -4.18, 13.35], [-2.09, -2.09, 13.35], [-4.18, -4.18, 13.35], [-2.09, -2.09, 15.44], [-2.09, -4.18, 15.44], [-4.18, -2.09, 15.44], [-4.18, -2.09, 17.53], [-2.09, -4.18, 17.53], [-2.09, -2.09, 17.53], [-4.18, -4.18, 17.53], [-2.09, -2.09, 19.62], [-2.09, -4.18, 19.62], [-4.18, -2.09, 19.62], [-4.18, -2.09, 21.72], [-2.09, -4.18, 21.7], [-2.09, -2.09, 21.71], [-4.18, -4.18, 21.71], [-2.1, -2.09, 23.81], [-2.08, -4.15, 23.79], [-4.18, -2.09, 23.82], [-4.22, -2.09, 26.05], [-2.09, -4.14, 25.85], [-2.1, -2.09, 25.96], [-4.2, -4.2, 25.58], [-6.28, -6.28, 7.11], [-2.1, -0.0, 7.04], [-8.37, -6.27, 7.04], [-8.37, -6.28, 9.13], [-2.1, -0.0, 9.13], [-6.28, -6.27, 9.16], [-4.18, -0.0, 9.17], [-6.27, -6.27, 11.25], [-2.09, -0.0, 11.25], [-8.36, -6.27, 11.25], [-8.36, -6.27, 13.35], [-2.09, 0.0, 13.35], [-6.27, -6.27, 13.35], [-4.18, 0.0, 13.35], [-6.27, -6.27, 15.44], [-2.09, 0.0, 15.44], [-8.36, -6.27, 15.44], [-8.36, -6.27, 17.53], [-2.09, 0.0, 17.53], [-6.27, -6.27, 17.53], [-4.18, 0.0, 17.53], [-6.27, -6.27, 19.62], [-2.09, 0.0, 19.62], [-8.36, -6.27, 19.62], [-8.36, -6.27, 21.72], [-2.09, -0.01, 21.7], [-6.27, -6.28, 21.72], [-8.36, -8.36, 21.71], [-6.27, -6.32, 23.81], [-2.07, -0.03, 23.79], [-8.36, -6.25, 23.82], [-8.36, -6.26, 25.98], [-2.09, -0.04, 25.85], [-6.27, -6.36, 25.95], [-8.38, -8.34, 25.57], [-10.46, -6.28, 7.11], [-6.28, -0.0, 7.04], [-4.19, -6.27, 7.04], [-4.18, -6.28, 9.13], [-6.28, -0.0, 9.13], [-10.46, -6.27, 9.16], [-0.0, -0.0, 9.17], [-10.45, -6.27, 11.25], [-6.28, -0.0, 11.25], [-4.18, -6.27, 11.25], [-4.18, -6.27, 13.35], [-6.27, 0.0, 13.35], [-10.45, -6.27, 13.35], [0.0, 0.0, 13.35], [-10.45, -6.27, 15.44], [-6.27, 0.0, 15.44], [-4.18, -6.27, 15.44], [-4.18, -6.27, 17.53], [-6.27, 0.0, 17.53], [-10.45, -6.27, 17.53], [0.0, 0.0, 17.53], [-10.45, -6.27, 19.62], [-6.27, 0.0, 19.62], [-4.18, -6.27, 19.62], [-4.18, -6.27, 21.72], [-10.45, -8.36, 21.72], [-10.45, -6.27, 21.72], [-8.36, -0.0, 21.71], [-10.46, -6.23, 23.81], [-6.28, 0.01, 23.82], [-4.18, -6.29, 23.82], [-4.18, -6.29, 25.98], [-10.42, -8.29, 25.85], [-10.45, -6.19, 25.96], [-8.33, -0.02, 25.68], [-3.3, -5.43, 39.12], [-5.72, -5.43, 38.61], [-5.1, -7.11, 37.0], [-3.31, -5.44, 36.62], [-11.08, -7.11, 34.91], [-5.12, -7.11, 34.55], [-4.53, -5.44, 32.81], [-11.12, -7.11, 32.48], [-6.36, -7.09, 30.73], [-4.57, -5.44, 30.35], [-3.9, -7.24, 28.6], [-6.29, -0.61, 28.53], [-7.48, -3.76, 39.12], [-9.9, -3.76, 38.61], [-9.29, -5.43, 37.0], [-7.49, -3.76, 36.62], [-6.89, -5.43, 34.91], [-9.3, -5.44, 34.55], [-8.72, -3.77, 32.82], [-6.94, -5.44, 32.48], [-10.54, -5.47, 30.73], [-8.78, -3.79, 30.39], [-8.08, -5.32, 28.58], [-6.33, -6.95, 28.3], [-3.3, -2.09, 39.12], [-5.72, -2.09, 38.61], [-5.1, -3.76, 37.0], [-3.31, -2.09, 36.62], [-2.71, -3.76, 34.91], [-5.12, -3.76, 34.55], [-4.51, -2.09, 32.82], [-2.75, -3.78, 32.46], [-6.33, -3.76, 30.83], [-4.53, -2.09, 30.38], [-3.86, -3.83, 28.49], [-10.51, -5.62, 28.29], [-7.48, -0.42, 39.12], [-1.54, -0.42, 38.61], [-9.29, -2.09, 37.0], [-7.49, -0.42, 36.62], [-6.89, -2.09, 34.91], [-9.3, -2.09, 34.55], [-0.36, -0.42, 32.82], [-6.94, -2.09, 32.49], [-2.17, -2.09, 30.73], [-0.42, -0.4, 30.39], [-8.18, -2.11, 28.67], [-6.29, -3.61, 28.54], [-7.48, -7.11, 39.12], [-9.9, -7.11, 38.61], [-5.1, -0.42, 37.0], [-7.49, -7.11, 36.62], [-2.71, -0.42, 34.91], [-5.12, -0.42, 34.55], [-8.71, -7.11, 32.8], [-2.75, -0.41, 32.46], [-6.33, -0.42, 30.83], [-8.75, -7.1, 30.35], [-3.86, -0.35, 28.48], [-2.2, -2.09, 28.23]], "largest_force_eV_per_A": 0.022}, "run_times": ["structure search with the learned potential PET-MAD and D3 (200 atoms): 318 s on 16 vCPUs (AMD EPYC).", "r²SCAN+rVV10 potentials and edges of a bulk crystal in our DFT code (7 atoms): 17 s on 16 vCPUs (Intel Xeon).", "HSE06 band edges of a bulk crystal in our DFT code (7 atoms): 4 s on 16 vCPUs (Intel Xeon).", "r²SCAN+rVV10 relaxation of a slab in our DFT code, 5 runs (60 to 200 atoms): 65 to 744 s each on 16 vCPUs (Intel Xeon).", "r²SCAN+rVV10 single point of a slab in our DFT code, 5 runs (60 to 200 atoms): 45 to 638 s each on 16 vCPUs (Intel Xeon)."]}